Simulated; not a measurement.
{"formula": "Mg6Ir11B5", "space_group": "Pmm2", "property": "orbital make-up of the electronic states", "method": {"name": "r²SCAN, with Löwdin's projections of the states", "program": "our DFT code", "known_error": "In our tests on 61 crystals, our DFT code and VASP agreed within 0.05 eV on a centre and 1 point on a share nine times in ten, but another choice of orbitals often changes a share by 10 to 60% of itself, and typically moves a centre by 0.1 eV, or by 0.3 for an early metal's d and 0.7 for a metal's p."}, "notes": ["Our DFT code projects the states on free atoms' orbitals, made orthogonal by Löwdin's method, and our own script averages over energy, so counts and shares are approximate.", "A shell's centre is the mean energy of the middle 80% of its filled states, over all its element's atoms, and its marks are the means around their 10% and 90% points. Its count includes its share of the bonds, so a formally empty shell has one too.", "Energies are from the Fermi level, and states are counted down to −12 eV, or −17 for B 2p. A shell may have gaps between its marks, so its centre is a mean and needn't be a level. Weight in a distant band can pull a mark far out, and the centre too.", "Densities of states are of both spins, and are converged to about 5%, except beside narrow peaks and in dips. Those at the Fermi level are averaged over about 0.1 eV, so beside a steep edge they take in its tail.", "The rest of the states lies in shells that aren't named, such as most elements' outer s, or in no orbital, as between the atoms. Most metals' empty p shells aren't projected on, so their neighbours' counts and shares take in part of that weight.", "These states are calculated without spin–orbit coupling, which would split Ir 5d."], "structure": {"cell": {"a": 2.911, "b": 11.421, "c": 8.58}, "sites": [["Mg", "1a", 0, 0, 0], ["Mg", "1a", 0, 0, 0.3084], ["Mg", "1a", 0, 0, 0.6505], ["Mg", "1b", 0, 0.5, 0.1561], ["Mg", "2g", 0, 0.2994, 0.6513], ["Ir", "1d", 0.5, 0.5, 0.645], ["Ir", "2h", 0.5, 0.1463, 0.8276], ["Ir", "2h", 0.5, 0.1485, 0.4771], ["Ir", "2h", 0.5, 0.1915, 0.1542], ["Ir", "2h", 0.5, 0.3774, 0.9296], ["Ir", "2h", 0.5, 0.3822, 0.3817], ["B", "1b", 0, 0.5, 0.8243], ["B", "2g", 0, 0.2325, 0.9706], ["B", "2g", 0, 0.2474, 0.341]], "relaxed_in": "r²SCAN", "starting_structure": "a guess, made by putting other elements into another crystal's structure, and relaxing or resizing it with learned potentials"}, "values": {"filled_shells": {"Ir 5d": {"electrons_per_atom": 8.1, "centre_eV": -3.16, "lower_mark_eV": -6.1, "upper_mark_eV": -0.9}, "B 2p": {"electrons_per_atom": 2.6, "centre_eV": -5.09, "lower_mark_eV": -7.7, "upper_mark_eV": -1.6}}, "states_at_the_fermi_level_per_eV_per_atom": 0.25, "mean_states_per_eV_per_atom_in_ranges_from_the_fermi_level": {"−1.5 to 0 eV": 0.67, "−0.3 to 0 eV": 0.29, "0 to 0.3 eV": 0.25, "0 to 1.5 eV": 0.23}, "shares_at_the_fermi_level_percent": {"Ir 5d": 63, "B 2p": 11, "the rest": 25}, "states_at_the_fermi_level_per_eV_per_atom_of_its_element": {"Ir 5d": 0.31, "B 2p": 0.12}}, "ground_state": {"method": "r²SCAN", "program": "our DFT code", "energy_above_hull_meV_per_atom": 3, "magnetic_order": "none"}, "notes_on_the_results": {"notes": ["Within 1.5 eV of the Fermi level the density of states, per eV and atom and averaged over about 0.1 eV, is highest (1.04) at −1.30 eV. Within 1.5 eV of the Fermi level it is lowest (0.16) at +0.70 eV."]}, "run_times": {"this_property": ["Our DFT code, r²SCAN single point with density of states (22 atoms, 144 k-points, 1,056-point k-mesh for the density of states): 3.7 min on 16 vCPUs (Intel Xeon)."]}}